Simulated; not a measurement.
{"material": "I4/mmm Sr₂TiO₄(001) on Fm-3m BaO(100)", "family": "junctions of semiconductors and insulators", "design": {"substrate": "BaO", "film": "Sr2TiO4", "fit": 1}, "method": "One abrupt interface between two stoichiometric slabs in vacuum, at 0 K, with the film strained to the substrate. Indices are on the axes of each space group's standard setting. Each crystal was relaxed beforehand in r²SCAN+rVV10 in VASP. The learned potential PET-MAD ranked its faces and endings, and with D3 chose the arrangement, and but for magnetic metals and some other magnets set the film's thinning and inner displacements and each slab's far face, which DFT holds as they are. r²SCAN+rVV10 in our DFT code (PAW, 480 eV, dipole correction) relaxed up to 6 Å on each side of the interface, and the same atoms of each slab alone, for up to three pairs of endings. The values are those of the pair with the highest work of separation less the cost of its two cuts, which is the potential's less what the bare slabs gain in DFT. Band edges are those of the unstrained bulk crystals in HSE06, plus any spin–orbit shift from r²SCAN in VASP, lined up by the atoms' potentials in each slab's middle, and followed to the interface along any field there.", "check_against_measurements": {"summary": "The valence offsets were compared with published measurements on 103 pairs, whatever face was measured, and the conduction offsets on 40, many of them derived from measured gaps. They were 0.91 and 0.93 eV off (root mean square). Half of the valence offsets were within 0.38 eV, but 19 missed by over 1 eV, and the worst by 3.9 eV. Sorted afterwards, those with a face that is said to be made neutral by a partly filled plane, or with a warning of a field, did no better than predicting no change, and those with a gap of over 6 eV were about 1.2 eV off. The work and the dipole are unchecked. About a fifth of the library was added after this comparison: most of its magnets, ordered alloys and semimetals, every crystal of over 24 atoms, and those with Pr, Nd or a noble gas.", "properties": {"valence offset": {"bar": "missed, with a mean error in a change of 0.92 eV, against a bar of 0.35 and 1.76 for predicting no change", "least_change_taken_as_resolved": "0.95 eV"}, "conduction offset": {"bar": "missed, with a mean error in a change of 0.70 eV, against a bar of 0.35 and 1.42 for predicting no change", "least_change_taken_as_resolved": "0.95 eV"}}}, "known_limit": "Our DFT code often warns that a k-mesh, which is shifted off Γ, lacks the crystal's symmetry. For 107 bulk crystals with that warning, the HSE06 gaps were within 0.1 eV of VASP's. Its effect on the slabs is untested.", "warnings": ["Nothing tests how far the two crystals would react in time, or whether this interface could be grown. Other faces, endings or oxygen contents can give very different values."], "substrate": {"formula": "BaO", "space_group": "Fm-3m", "lattice_lengths_A": [5.516, 5.516, 5.516], "face": "(100)", "cells_in_the_ending": 1, "outer_planes_before_relaxing": "BaO, BaO at 2.8 Å", "on_the_relaxed_bare_face": "each element's outermost atom lies at a depth of 0.0 Å for Ba and 0.1 Å for O", "hse06_gap_eV": 3.23, "r2scan_rvv10_gap_without_spin_orbit_coupling_eV": 2.27, "spin_orbit_coupling_included": true, "bare_ionisation_energy_eV": 4.07, "bare_electron_affinity_eV": 0.84}, "film": {"formula": "Sr2TiO4", "space_group": "I4/mmm", "lattice_lengths_A": [3.881, 3.881, 12.579], "face": "(001)", "cells_in_the_ending": 1, "outer_planes_before_relaxing": "SrO, TiO₂ at 2.0 Å", "on_the_relaxed_bare_face": "each element's outermost atom lies at a depth of 0.0 Å for O, 0.2 Å for Sr and 1.9 Å for Ti", "note": "The lattice lengths are the unstrained crystal's, and the bare levels the strained film's.", "hse06_gap_eV": 3.53, "r2scan_rvv10_gap_without_spin_orbit_coupling_eV": 2.43, "spin_orbit_coupling_included": true, "bare_ionisation_energy_eV": 4.88, "bare_electron_affinity_eV": 1.35}, "fit": "1 cell of Sr₂TiO₄(001) on 1 of BaO(100), with [100] along [011], in 15.2 Å² and 35 atoms; the film is strained by +0.5% and +0.5% in the plane and −0.1% along its normal", "values": {"valence_offset_eV": -0.77, "conduction_offset_eV": -0.46, "work_of_separation_J_per_m2": 1.41, "shortest_distance_across_A": 2.57, "interface_dipole_eV": 0.04, "alignment": "staggered (type II), with the lower conduction edge in Sr₂TiO₄ and the higher valence edge in BaO"}, "standard_errors": {}, "definitions": {"valence_offset_eV": "The film's valence edge less the substrate's.", "conduction_offset_eV": "The film's conduction edge less the substrate's.", "work_of_separation_J_per_m2": "The energy to part the interface into two relaxed slabs, with the film still strained.", "shortest_distance_across_A": "The shortest distance between an atom of the substrate and one of the film.", "interface_dipole_eV": "How far joining raises the film's levels against the substrate's, from where a common vacuum level puts them."}, "search": ["the learned potential PET-MAD, with D3's dispersion, relaxed 32 placings, and has a work of separation of 1.46 J/m² for this one", "BaO ends, before relaxing and in one cell of its face, in BaO, BaO at 2.8 Å", "Sr₂TiO₄ ends, before relaxing and in one cell of its face, in SrO, TiO₂ at 2.0 Å"], "other_endings": [], "bonding": "shortest distance across 2.57 Å (O–Ba, the film's atom first); contacts within 1.17 times their covalent radii and 0.7 Å of both atoms' shortest: O–Ba 6.6 per nm² at 2.57 Å, Sr–O 6.6 per nm² at 2.60 Å", "structure": {"cell_A": [[3.901, 0.0, 0.0], [0.0, 3.901, 0.0], [0.0, 0.0, 50.4]], "symbols": "Ba O Ba O Ba O Ba O Ba O Ba O Ba O O Sr Ti O O Sr O O Sr Ti O O Sr O O Sr Ti O O Sr O", "substrate_atoms": 14, "positions_from_the_learned_potential_A": [[3.9, 3.9, 7.41], [1.95, 1.94, 7.55], [1.95, 1.95, 10.14], [3.89, 0.0, 10.08], [-0.0, 3.9, 12.92], [1.95, 1.95, 12.92], [1.95, 1.95, 15.68], [-0.0, 3.9, 15.68], [0.0, -0.0, 18.43], [1.95, 1.95, 18.43], [1.96, 1.95, 21.2], [3.9, 0.01, 21.17], [0.01, 0.0, 23.94], [1.96, 1.96, 24.05], [0.0, 0.0, 42.99], [1.97, 1.96, 42.82], [0.01, 0.01, 41.06], [0.01, 1.96, 41.05], [1.96, 0.01, 41.05], [1.96, 1.96, 39.21], [0.0, 0.01, 39.05], [1.96, 1.96, 36.74], [0.01, 0.01, 36.58], [1.96, 1.96, 34.76], [1.96, 0.01, 34.76], [0.01, 1.96, 34.76], [0.01, 0.01, 32.93], [1.96, 1.96, 32.77], [0.01, 0.01, 30.46], [1.96, 1.96, 30.3], [0.01, 0.0, 28.49], [0.01, 1.96, 28.48], [1.96, 0.01, 28.48], [1.96, 1.96, 26.64], [0.01, 0.01, 26.53]], "relaxed_positions_A": [[3.9, 3.9, 7.41], [1.95, 1.94, 7.55], [1.95, 1.95, 10.14], [3.89, 0.0, 10.08], [0.0, 3.9, 12.92], [1.95, 1.95, 12.92], [1.95, 1.95, 15.68], [0.0, 3.9, 15.68], [0.0, 0.0, 18.43], [1.95, 1.95, 18.43], [1.95, 1.95, 21.2], [3.9, 0.0, 21.16], [0.01, 0.0, 23.95], [1.96, 1.96, 24.04], [-0.0, 0.0, 42.98], [1.97, 1.96, 42.81], [0.01, 0.01, 41.05], [0.01, 1.96, 41.03], [1.96, 0.01, 41.03], [1.96, 1.96, 39.19], [0.0, 0.01, 39.04], [1.96, 1.96, 36.73], [0.01, 0.01, 36.57], [1.96, 1.96, 34.75], [1.96, 0.01, 34.74], [0.01, 1.96, 34.75], [0.01, 0.01, 32.92], [1.96, 1.96, 32.76], [0.01, 0.01, 30.46], [1.96, 1.96, 30.3], [0.01, 0.01, 28.49], [0.01, 1.96, 28.48], [1.96, 0.01, 28.48], [1.96, 1.96, 26.64], [0.01, 0.01, 26.52]], "largest_force_eV_per_A": 0.073}, "run_times": ["structure search with the learned potential PET-MAD and D3 (35 atoms): 73 s on 16 vCPUs (AMD EPYC).", "r²SCAN+rVV10 potentials and edges of a bulk crystal in our DFT code, 2 runs (2 to 7 atoms): 4 s each on 16 vCPUs (AMD EPYC).", "HSE06 band edges of a bulk crystal in our DFT code, 2 runs (2 to 7 atoms): 5 s each on 16 vCPUs (AMD EPYC).", "r²SCAN+rVV10 relaxation of a slab in our DFT code, 3 runs (14 to 35 atoms): 14 to 45 s each on 16 vCPUs (AMD EPYC).", "r²SCAN+rVV10 single point of a slab in our DFT code, 3 runs (14 to 35 atoms): 7 to 25 s each on 16 vCPUs (AMD EPYC)."]}